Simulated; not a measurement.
{"material": "R-3m GeSb₂Te₄(0001) on P6₃/mmc WSe₂(0001)", "family": "junctions of semiconductors and insulators", "design": {"substrate": "WSe2", "film": "GeSb2Te4", "fit": 1}, "method": "One abrupt interface between two stoichiometric slabs in vacuum, at 0 K, with the film strained to the substrate. Indices are on the axes of each space group's standard setting. Each crystal was relaxed beforehand in r²SCAN+rVV10 in VASP. The learned potential PET-MAD ranked its faces and endings, and with D3 chose the arrangement, and but for magnetic metals and some other magnets set the film's thinning and inner displacements and each slab's far face, which DFT holds as they are. r²SCAN+rVV10 in our DFT code (PAW, 480 eV, dipole correction) relaxed up to 6 Å on each side of the interface, and the same atoms of each slab alone, for up to three pairs of endings. The values are those of the pair with the highest work of separation less the cost of its two cuts, which is the potential's less what the bare slabs gain in DFT. Band edges are those of the unstrained bulk crystals in HSE06, plus any spin–orbit shift, lined up by the atoms' potentials in each slab's middle, and followed to the interface along any field there. The spin–orbit shifts of GeSb₂Te₄ are HSE06's own, on that build. They're how far the whole zone's edges move, against the mean potential, when the coupling is turned on. The spin–orbit shifts of WSe₂ are from r²SCAN in VASP.", "check_against_measurements": {"summary": "The valence offsets were compared with published measurements on 103 pairs, whatever face was measured, and the conduction offsets on 40, many of them derived from measured gaps. They were 0.91 and 0.93 eV off (root mean square). Half of the valence offsets were within 0.38 eV, but 19 missed by over 1 eV, and the worst by 3.9 eV. Sorted afterwards, those with a face that is said to be made neutral by a partly filled plane, or with a warning of a field, did no better than predicting no change, and those with a gap of over 6 eV were about 1.2 eV off. The work and the dipole are unchecked. About a fifth of the library was added after this comparison: most of its magnets, ordered alloys and semimetals, every crystal of over 24 atoms, and those with Pr, Nd or a noble gas.", "properties": {"valence offset": {"bar": "missed, with a mean error in a change of 0.92 eV, against a bar of 0.35 and 1.76 for predicting no change", "least_change_taken_as_resolved": "0.95 eV"}, "conduction offset": {"bar": "missed, with a mean error in a change of 0.70 eV, against a bar of 0.35 and 1.42 for predicting no change", "least_change_taken_as_resolved": "0.95 eV"}}}, "known_limit": "Our DFT code often warns that a k-mesh, which is shifted off Γ, lacks the crystal's symmetry. For 107 bulk crystals with that warning, the HSE06 gaps were within 0.1 eV of VASP's. Its effect on the slabs is untested.", "warnings": ["GeSb₂Te₄ is a small ordered cell, which stands for a crystal whose mixed atoms are usually disordered. Its gap and band edges may differ from a random one's by a few tenths of an eV.", "Nothing tests how far the two crystals would react in time, or whether this interface could be grown. Other faces, endings or oxygen contents can give very different values."], "caution": "Some of these results are doubtful; see the notes after them.", "substrate": {"formula": "WSe2", "space_group": "P6_3/mmc", "lattice_lengths_A": [3.299, 3.299, 13.083], "face": "(0001)", "cells_in_the_ending": 1, "outer_planes_before_relaxing": "Se, W at 1.7 Å", "on_the_relaxed_bare_face": "each element's outermost atom lies at a depth of 0.0 Å for Se and 1.7 Å for W", "hse06_gap_eV": 1.4, "r2scan_rvv10_gap_without_spin_orbit_coupling_eV": 1.12, "spin_orbit_coupling_included": true, "bare_ionisation_energy_eV": 5.12, "bare_electron_affinity_eV": 3.72}, "film": {"formula": "GeSb2Te4", "space_group": "R-3m", "lattice_lengths_A": [4.26, 4.26, 41.25], "face": "(0001)", "cells_in_the_ending": 1, "outer_planes_before_relaxing": "Te, Sb at 1.7 Å", "on_the_relaxed_bare_face": "each element's outermost atom lies at a depth of 0.0 Å for Te, 1.7 Å for Sb and 5.3 Å for Ge", "note": "The lattice lengths are the unstrained crystal's, and the bare levels the strained film's.", "hse06_gap_eV": 0.12, "r2scan_rvv10_gap_without_spin_orbit_coupling_eV": 0.31, "spin_orbit_coupling_included": true, "bare_ionisation_energy_eV": 4.71, "bare_electron_affinity_eV": 4.59}, "fit": "4 cells of GeSb₂Te₄(0001) on 7 of WSe₂(0001), with [2-1-10] along [5-4-10], in 66.0 Å² and 140 atoms; the film is strained by +2.5% and +2.5% in the plane and −2.9% along its normal", "values": {"valence_offset_eV": 0.42, "conduction_offset_eV": -0.85, "work_of_separation_J_per_m2": 0.27, "shortest_distance_across_A": 3.69, "interface_dipole_eV": 0.02, "alignment": "straddling (type I), with the lower conduction edge in GeSb₂Te₄ and the higher valence edge in GeSb₂Te₄"}, "standard_errors": {}, "definitions": {"valence_offset_eV": "The film's valence edge less the substrate's.", "conduction_offset_eV": "The film's conduction edge less the substrate's.", "work_of_separation_J_per_m2": "The energy to part the interface into two relaxed slabs, with the film still strained.", "shortest_distance_across_A": "The shortest distance between an atom of the substrate and one of the film.", "interface_dipole_eV": "How far joining raises the film's levels against the substrate's, from where a common vacuum level puts them."}, "search": ["the learned potential PET-MAD, with D3's dispersion, relaxed 32 placings, and has a work of separation of 0.29 J/m² for this one", "WSe₂ ends, before relaxing and in one cell of its face, in Se, W at 1.7 Å", "GeSb₂Te₄ ends, before relaxing and in one cell of its face, in Te, Sb at 1.7 Å"], "other_endings": [], "bonding": "shortest distance across 3.69 Å (Te–Se, the film's atom first); contacts within 1.17 times their covalent radii and 0.7 Å of both atoms' shortest: none", "structure": {"cell_A": [[-1.65, 8.572, 0.0], [-6.599, -5.715, 0.0], [0.0, 0.0, 64.0]], "symbols": "Se W Se Se W Se Se W Se Se W Se Se W Se Se W Se Se W Se Se W Se Se W Se Se W Se Se W Se Se W Se Se W Se Se W Se Se W Se Se W Se Se W Se Se W Se Se W Se Se W Se Se W Se Se W Se Se W Se Se W Se Se W Se Se W Se Se W Se Se W Se Te Sb Te Ge Te Sb Te Te Sb Te Ge Te Sb Te Te Sb Te Ge Te Sb Te Te Sb Te Ge Te Sb Te Te Sb Te Ge Te Sb Te Te Sb Te Ge Te Sb Te Te Sb Te Ge Te Sb Te Te Sb Te Ge Te Sb Te", "substrate_atoms": 84, "positions_from_the_learned_potential_A": [[-3.29, -1.91, 6.73], [-4.95, -0.96, 8.39], [-3.3, -1.91, 10.05], [-4.95, -0.95, 13.37], [-3.3, -1.9, 15.03], [-4.95, -0.95, 16.7], [-3.3, -1.9, 19.91], [-4.95, -0.95, 21.58], [-3.3, -1.9, 23.24], [-4.97, -0.95, 26.55], [-3.32, -1.9, 28.22], [-4.97, -0.95, 29.89], [-4.94, 0.95, 6.73], [-6.59, 1.9, 8.39], [-4.95, 0.95, 10.05], [-6.6, 1.9, 13.37], [-4.95, 0.95, 15.03], [-6.6, 1.9, 16.7], [-4.95, 0.95, 19.91], [-6.6, 1.9, 21.58], [-4.95, 0.95, 23.24], [-6.61, 1.91, 26.55], [-4.97, 0.96, 28.22], [-6.62, 1.92, 29.87], [-1.64, 0.95, 6.73], [-3.3, 1.9, 8.39], [-1.65, 0.95, 10.05], [-3.3, 1.9, 13.37], [-1.65, 0.95, 15.03], [-3.3, 1.9, 16.7], [-1.65, 0.95, 19.91], [-3.3, 1.9, 21.58], [-1.65, 0.95, 23.24], [-3.32, 1.91, 26.55], [-1.67, 0.96, 28.21], [-3.32, 1.91, 29.88], [-3.29, 3.8, 6.73], [-4.95, 4.76, 8.39], [-3.3, 3.8, 10.05], [-4.95, 4.76, 13.37], [-3.3, 3.81, 15.03], [-4.95, 4.76, 16.7], [-3.3, 3.81, 19.91], [-4.95, 4.76, 21.58], [-3.3, 3.81, 23.24], [-4.97, 4.77, 26.55], [-3.32, 3.82, 28.22], [-4.97, 4.77, 29.88], [-6.59, 3.8, 6.73], [-6.59, -3.82, 8.39], [-6.59, 3.8, 10.05], [-6.6, -3.81, 13.37], [-6.6, 3.81, 15.03], [-6.6, -3.81, 16.7], [-6.6, 3.81, 19.91], [-6.6, -3.81, 21.58], [-6.6, 3.81, 23.24], [-6.62, -3.8, 26.55], [-6.62, 3.82, 28.21], [-6.63, -3.81, 29.87], [-6.59, -1.91, 6.73], [-1.65, 4.76, 8.39], [-6.59, -1.91, 10.05], [-1.65, 4.76, 13.37], [-6.6, -1.9, 15.03], [-1.65, 4.76, 16.7], [-6.6, -1.9, 19.91], [-1.65, 4.76, 21.58], [-6.6, -1.9, 23.24], [-1.67, 4.76, 26.55], [-6.62, -1.9, 28.22], [-1.67, 4.77, 29.88], [-1.64, 6.66, 6.73], [-1.65, -0.96, 8.39], [-1.65, 6.66, 10.05], [-1.65, -0.95, 13.37], [-1.65, 6.67, 15.03], [-1.65, -0.95, 16.7], [-1.65, 6.67, 19.91], [-1.65, -0.95, 21.58], [-1.65, 6.67, 23.24], [-1.67, -0.95, 26.55], [-1.67, 6.67, 28.21], [-1.66, -0.95, 29.87], [-1.59, 1.89, 57.27], [-5.72, -3.35, 55.62], [-8.19, 2.84, 53.65], [-1.6, 1.89, 52.02], [-5.72, -3.35, 50.36], [-7.37, -1.45, 48.41], [-1.59, 1.88, 46.75], [-5.72, -3.35, 43.93], [-8.19, 2.84, 42.28], [-1.59, 1.88, 40.32], [-5.72, -3.35, 38.67], [-7.38, -1.44, 37.05], [-1.59, 1.89, 35.07], [-5.69, -3.34, 33.42], [-5.72, 3.31, 57.27], [-3.24, 3.8, 55.62], [-4.07, 1.41, 53.65], [-5.72, 3.31, 52.02], [-3.24, 3.79, 50.36], [-4.9, 5.7, 48.41], [-5.72, 3.31, 46.75], [-3.24, 3.79, 43.93], [-4.07, 1.41, 42.28], [-5.72, 3.31, 40.32], [-3.25, 3.79, 38.67], [-4.89, 5.68, 37.04], [-5.71, 3.32, 35.06], [-3.24, 3.79, 33.4], [-2.42, 6.17, 57.27], [-6.54, 0.94, 55.62], [-7.37, -1.45, 53.65], [-2.42, 6.17, 52.02], [-6.54, 0.93, 50.36], [-8.2, 2.84, 48.41], [-2.42, 6.17, 46.75], [-6.54, 0.93, 43.93], [-7.37, -1.45, 42.28], [-2.42, 6.17, 40.32], [-6.55, 0.93, 38.67], [-8.19, 2.84, 37.04], [-2.41, 6.16, 35.06], [-6.54, 0.9, 33.42], [-4.89, -0.97, 57.27], [-2.42, -0.49, 55.62], [-4.89, 5.7, 53.65], [-4.9, -0.97, 52.02], [-2.42, -0.5, 50.36], [-4.07, 1.41, 48.41], [-4.89, -0.97, 46.75], [-2.42, -0.5, 43.93], [-4.9, 5.69, 42.28], [-4.89, -0.97, 40.32], [-2.42, -0.5, 38.67], [-4.06, 1.42, 37.05], [-4.89, -0.97, 35.08], [-2.45, -0.48, 33.43]], "relaxed_positions_A": [[-3.29, -1.91, 6.73], [-4.95, -0.96, 8.39], [-3.3, -1.91, 10.05], [-4.95, -0.95, 13.37], [-3.3, -1.9, 15.03], [-4.95, -0.95, 16.7], [-3.3, -1.9, 19.91], [-4.95, -0.95, 21.58], [-3.3, -1.9, 23.24], [-4.97, -0.94, 26.53], [-3.32, -1.9, 28.2], [-4.97, -0.95, 29.87], [-4.94, 0.95, 6.73], [-6.59, 1.9, 8.39], [-4.95, 0.95, 10.05], [-6.6, 1.9, 13.37], [-4.95, 0.95, 15.03], [-6.6, 1.9, 16.7], [-4.95, 0.95, 19.91], [-6.6, 1.9, 21.58], [-4.95, 0.95, 23.24], [-6.61, 1.91, 26.53], [-4.97, 0.96, 28.2], [-6.62, 1.92, 29.85], [-1.64, 0.95, 6.73], [-3.3, 1.9, 8.39], [-1.65, 0.95, 10.05], [-3.3, 1.9, 13.37], [-1.65, 0.95, 15.03], [-3.3, 1.9, 16.7], [-1.65, 0.95, 19.91], [-3.3, 1.9, 21.58], [-1.65, 0.95, 23.24], [-3.32, 1.91, 26.53], [-1.67, 0.96, 28.19], [-3.32, 1.91, 29.87], [-3.29, 3.8, 6.73], [-4.95, 4.76, 8.39], [-3.3, 3.8, 10.05], [-4.95, 4.76, 13.37], [-3.3, 3.81, 15.03], [-4.95, 4.76, 16.7], [-3.3, 3.81, 19.91], [-4.95, 4.76, 21.58], [-3.3, 3.81, 23.24], [-4.96, 4.77, 26.53], [-3.32, 3.82, 28.2], [-4.97, 4.77, 29.87], [-6.59, 3.8, 6.73], [-6.59, -3.82, 8.39], [-6.59, 3.8, 10.05], [-6.6, -3.81, 13.37], [-6.6, 3.81, 15.03], [-6.6, -3.81, 16.7], [-6.6, 3.81, 19.91], [-6.6, -3.81, 21.58], [-6.6, 3.81, 23.24], [-6.62, -3.8, 26.53], [-6.62, 3.82, 28.19], [-6.62, -3.81, 29.85], [-6.59, -1.91, 6.73], [-1.65, 4.76, 8.39], [-6.59, -1.91, 10.05], [-1.65, 4.76, 13.37], [-6.6, -1.9, 15.03], [-1.65, 4.76, 16.7], [-6.6, -1.9, 19.91], [-1.65, 4.76, 21.58], [-6.6, -1.9, 23.24], [-1.67, 4.76, 26.53], [-6.62, -1.9, 28.2], [-1.66, 4.77, 29.87], [-1.64, 6.66, 6.73], [-1.65, -0.96, 8.39], [-1.65, 6.66, 10.05], [-1.65, -0.95, 13.37], [-1.65, 6.67, 15.03], [-1.65, -0.95, 16.7], [-1.65, 6.67, 19.91], [-1.65, -0.95, 21.58], [-1.65, 6.67, 23.24], [-1.67, -0.95, 26.53], [-1.66, 6.67, 28.19], [-1.66, -0.95, 29.85], [-1.59, 1.9, 57.29], [-5.71, -3.33, 55.64], [-8.19, 2.85, 53.67], [-1.59, 1.9, 52.04], [-5.71, -3.34, 50.38], [-7.37, -1.43, 48.42], [-1.59, 1.9, 46.77], [-5.71, -3.34, 43.95], [-8.19, 2.85, 42.3], [-1.59, 1.9, 40.34], [-5.71, -3.34, 38.69], [-7.38, -1.45, 37.03], [-1.59, 1.92, 35.07], [-5.69, -3.36, 33.42], [-5.71, 3.33, 57.29], [-3.24, 3.81, 55.64], [-4.06, 1.43, 53.67], [-5.71, 3.33, 52.04], [-3.24, 3.8, 50.38], [-4.89, 5.71, 48.42], [-5.71, 3.33, 46.77], [-3.24, 3.8, 43.95], [-4.06, 1.42, 42.3], [-5.71, 3.33, 40.34], [-3.24, 3.81, 38.69], [-4.89, 5.67, 37.03], [-5.7, 3.35, 35.07], [-3.25, 3.78, 33.4], [-2.41, 6.19, 57.29], [-6.54, 0.95, 55.64], [-7.36, -1.43, 53.67], [-2.41, 6.19, 52.04], [-6.54, 0.95, 50.38], [-8.19, 2.85, 48.42], [-2.41, 6.19, 46.77], [-6.54, 0.95, 43.95], [-7.36, -1.43, 42.3], [-2.41, 6.19, 40.34], [-6.54, 0.95, 38.69], [-8.2, 2.83, 37.02], [-2.41, 6.19, 35.07], [-6.54, 0.89, 33.42], [-4.88, -0.96, 57.29], [-2.41, -0.48, 55.64], [-4.89, 5.71, 53.67], [-4.89, -0.96, 52.04], [-2.41, -0.48, 50.38], [-4.07, 1.42, 48.42], [-4.89, -0.96, 46.77], [-2.41, -0.48, 43.95], [-4.89, 5.71, 42.3], [-4.89, -0.96, 40.34], [-2.41, -0.48, 38.69], [-4.06, 1.4, 37.03], [-4.88, -0.94, 35.09], [-2.45, -0.49, 33.42]], "largest_force_eV_per_A": 0.024}, "notes_on_the_results": {"warnings": ["Spin–orbit coupling may close or invert GeSb₂Te₄'s gap, so its edges may be out by a few tenths of an eV.", "The comparison with measurements had no search of the whole zone, and took every spin–orbit shift from r²SCAN, so it doesn't test how the edges of GeSb₂Te₄ are found here."]}, "run_times": ["structure search with the learned potential PET-MAD and D3 (140 atoms): 107 s on 16 vCPUs (Intel Xeon).", "r²SCAN+rVV10 potentials and edges of a bulk crystal in our DFT code, 2 runs (6 to 7 atoms): 6 to 18 s each on 16 vCPUs (AMD EPYC, Intel Xeon).", "HSE06 band edges of a bulk crystal in our DFT code, 2 runs (6 to 7 atoms): 15 to 31 s each on 16 vCPUs (AMD EPYC).", "r²SCAN+rVV10 relaxation of a slab in our DFT code, 3 runs (56 to 140 atoms): 43 to 227 s each on 16 vCPUs (AMD EPYC).", "r²SCAN+rVV10 single point of a slab in our DFT code, 3 runs (56 to 140 atoms): 95 to 535 s each on 16 vCPUs (AMD EPYC).", "HSE06 band edges of WSe₂, at listed points and over the zone, in our DFT code (6 atoms): 14 s on 16 vCPUs (AMD EPYC).", "HSE06 band edges of GeSb₂Te₄, at listed points and over the zone, in our DFT code (7 atoms): 35 s on 16 vCPUs (Intel Xeon).", "HSE06 band edges of GeSb₂Te₄ over the zone, without and with spin–orbit coupling, each started from r²SCAN, in our DFT code (7 atoms): 131 s on 16 vCPUs (Intel Xeon)."]}